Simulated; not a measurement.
{"material": "I-42d AgInSe₂(101) on R-3 ZnPdF₆(01-12)", "family": "junctions of semiconductors and insulators", "design": {"substrate": "ZnPdF6", "film": "AgInSe2", "fit": 1}, "method": "One abrupt interface between two stoichiometric slabs in vacuum, at 0 K, with the film strained to the substrate. Indices are on the axes of each space group's standard setting. Each crystal was relaxed beforehand in r²SCAN+rVV10 in VASP. The learned potential PET-MAD ranked its faces and endings, and with D3 chose the arrangement, and but for magnetic metals and some other magnets set the film's thinning and inner displacements and each slab's far face, which DFT holds as they are. r²SCAN+rVV10 in our DFT code (PAW, 480 eV, dipole correction) relaxed up to 6 Å on each side of the interface, and the same atoms of each slab alone, for up to three pairs of endings. The values are those of the pair with the highest work of separation less the cost of its two cuts, which is the potential's less what the bare slabs gain in DFT. Band edges are those of the unstrained bulk crystals in HSE06, plus any spin–orbit shift from r²SCAN in VASP, lined up by the atoms' potentials in each slab's middle, and followed to the interface along any field there.", "check_against_measurements": {"summary": "The valence offsets were compared with published measurements on 103 pairs, whatever face was measured, and the conduction offsets on 40, many of them derived from measured gaps. They were 0.91 and 0.93 eV off (root mean square). Half of the valence offsets were within 0.38 eV, but 19 missed by over 1 eV, and the worst by 3.9 eV. Sorted afterwards, those with a face that is said to be made neutral by a partly filled plane, or with a warning of a field, did no better than predicting no change, and those with a gap of over 6 eV were about 1.2 eV off. The work and the dipole are unchecked. About a fifth of the library was added after this comparison: most of its magnets, ordered alloys and semimetals, every crystal of over 24 atoms, and those with Pr, Nd or a noble gas.", "properties": {"valence offset": {"bar": "missed, with a mean error in a change of 0.92 eV, against a bar of 0.35 and 1.76 for predicting no change", "least_change_taken_as_resolved": "0.95 eV"}, "conduction offset": {"bar": "missed, with a mean error in a change of 0.70 eV, against a bar of 0.35 and 1.42 for predicting no change", "least_change_taken_as_resolved": "0.95 eV"}}}, "known_limit": "Our DFT code often warns that a k-mesh, which is shifted off Γ, lacks the crystal's symmetry. For 107 bulk crystals with that warning, the HSE06 gaps were within 0.1 eV of VASP's. Its effect on the slabs is untested.", "warnings": ["Nothing tests how far the two crystals would react in time, or whether this interface could be grown. Other faces, endings or oxygen contents can give very different values."], "caution": "Some of these results are doubtful; see the notes after them.", "substrate": {"formula": "ZnPdF6", "space_group": "R-3", "lattice_lengths_A": [4.864, 4.864, 13.649], "face": "(01-12)", "cells_in_the_ending": 1, "outer_planes_before_relaxing": "F, F₂ at 1.2 Å, ZnPd at 1.7 Å, F₂ at 2.3 Å (the cut goes through a plane of F₂, and leaves it partly filled, with F)", "on_the_relaxed_bare_face": "each element's outermost atom lies at a depth of 0.0 Å for F, 1.7 Å for Pd and 1.9 Å for Zn", "hse06_gap_eV": 3.9, "r2scan_rvv10_gap_without_spin_orbit_coupling_eV": 2.19, "spin_orbit_coupling_included": true, "bare_ionisation_energy_eV": 11.02, "bare_electron_affinity_eV": 7.12}, "film": {"formula": "AgInSe2", "space_group": "I-42d", "lattice_lengths_A": [6.128, 6.128, 11.779], "face": "(101)", "cells_in_the_ending": 1, "outer_planes_before_relaxing": "Se, In at 0.7 Å, Se at 1.3 Å, In at 2.0 Å", "on_the_relaxed_bare_face": "each element's outermost atom lies at a depth of 0.0 Å for Se, 1.3 Å for In and 3.2 Å for Ag", "note": "The lattice lengths are the unstrained crystal's, and the bare levels the strained film's.", "hse06_gap_eV": 0.88, "r2scan_rvv10_gap_without_spin_orbit_coupling_eV": 0.36, "spin_orbit_coupling_included": true, "bare_ionisation_energy_eV": 5.88, "bare_electron_affinity_eV": 5.0}, "fit": "2 cells of AgInSe₂(101) on 3 of ZnPdF₆(01-12), with [1-1-1] along [20-2-1], in 78.0 Å² and 224 atoms; the film is strained by +0.1% and −4.2% in the plane and +2.8% along its normal", "values": {"valence_offset_eV": 2.98, "conduction_offset_eV": -0.04, "work_of_separation_J_per_m2": 0.73, "shortest_distance_across_A": 2.05, "interface_dipole_eV": -2.16, "alignment": "between types I and II, as the two conduction edges are nearly level"}, "standard_errors": {}, "definitions": {"valence_offset_eV": "The film's valence edge less the substrate's.", "conduction_offset_eV": "The film's conduction edge less the substrate's.", "work_of_separation_J_per_m2": "The energy to part the interface into two relaxed slabs, with the film still strained.", "shortest_distance_across_A": "The shortest distance between an atom of the substrate and one of the film.", "interface_dipole_eV": "How far joining raises the film's levels against the substrate's, from where a common vacuum level puts them."}, "search": ["the learned potential PET-MAD, with D3's dispersion, relaxed 32 placings of 2 pairs of endings, and has a work of separation of 0.88 J/m² for this one", "ZnPdF₆ ends, before relaxing and in one cell of its face, in F, F₂ at 1.2 Å, ZnPd at 1.7 Å, F₂ at 2.3 Å (the cut goes through a plane of F₂, and leaves it partly filled, with F)", "AgInSe₂ ends, before relaxing and in one cell of its face, in Se, In at 0.7 Å, Se at 1.3 Å, In at 2.0 Å"], "other_endings": ["in the same DFT with AgInSe₂ ending in Ag, Se at 0.7 Å, Ag at 1.4 Å, Se at 2.1 Å, which ranks 0.25 J/m² behind: valence offset +3.11 eV, conduction offset +0.09 eV, dipole −2.15 eV and work of separation 0.48 J/m², with a bare ionisation energy of 5.76 eV for AgInSe₂ and Ag–F nearest across (its joined cell's furthest atom, of Ag, moved 1.43 Å; less sure, for a rearranged joined cell and a rearranged bare slab)"], "bonding": "shortest distance across 2.05 Å (In–F, the film's atom first); contacts within 1.17 times their covalent radii and 0.7 Å of both atoms' shortest: In–F 5.1 per nm² at 2.05–2.22 Å", "structure": {"cell_A": [[4.864, 5.347, 0.0], [-9.729, 5.347, 0.0], [0.0, 0.0, 64.0]], "symbols": "F F F Zn Pd F F F F F F Zn Pd F F F F F F Zn Pd F F F F F F Zn Pd F F F F F F Zn Pd F F F F F F Zn Pd F F F F F F Zn Pd F F F F F F Zn Pd F F F F F F Zn Pd F F F F F F Zn Pd F F F F F F Zn Pd F F F F F F Zn Pd F F F F F F Zn Pd F F F F F F Zn Pd F F F F F F Zn Pd F F F F F F Zn Pd F F F F F F Zn Pd F F F F F F Zn Pd F F F Ag Se Ag Se In Se In Se Ag Se Ag Se In Se In Se Ag Se Ag Se In Se In Se Ag Se Ag Se In Se In Se Ag Se Ag Se In Se In Se Ag Se Ag Se In Se In Se Ag Se Ag Se In Se In Se Ag Se Ag Se In Se In Se Ag Se Ag Se In Se In Se Ag Se Ag Se In Se In Se", "substrate_atoms": 144, "positions_from_the_learned_potential_A": [[-4.17, 7.86, 7.42], [-1.56, 8.68, 8.57], [-0.88, 6.02, 8.56], [-7.23, 4.96, 9.32], [-4.88, 7.66, 9.12], [-4.03, 9.31, 9.66], [-3.33, 6.63, 9.65], [-0.75, 7.42, 10.94], [-6.48, 4.76, 11.11], [-3.97, 5.49, 12.22], [-3.23, 8.21, 12.25], [-4.88, 7.19, 12.79], [-7.29, 4.52, 12.83], [-1.64, 6.17, 13.38], [-5.73, 3.56, 13.39], [-3.2, 9.63, 14.57], [-4.1, 6.96, 14.66], [-1.56, 7.69, 15.83], [-5.66, 5.07, 15.85], [-7.3, 4.05, 16.41], [-4.86, 6.73, 16.41], [-4.07, 8.39, 16.96], [-3.3, 5.77, 16.98], [-0.77, 6.49, 18.15], [-6.53, 3.83, 18.24], [-4.0, 9.9, 19.42], [-3.23, 7.28, 19.43], [-4.86, 6.27, 19.99], [-2.43, 8.94, 19.99], [-6.5, 5.25, 20.55], [-0.87, 7.98, 20.56], [-3.2, 8.7, 21.74], [-4.1, 6.04, 21.83], [-1.56, 6.77, 23.0], [-5.66, 4.15, 23.02], [-2.41, 8.48, 23.62], [-4.85, 5.8, 23.57], [-4.02, 7.43, 24.18], [-8.19, 4.82, 24.19], [-0.88, 5.63, 25.28], [-1.94, 8.47, 25.63], [-3.76, 9.21, 27.93], [-2.71, 6.37, 27.17], [-4.41, 5.48, 27.01], [-1.81, 8.13, 27.55], [-5.83, 4.51, 27.99], [-0.07, 5.89, 28.47], [-1.4, 7.79, 29.55], [0.7, 2.52, 7.42], [-6.42, 8.68, 8.57], [-5.75, 6.02, 8.56], [2.5, 4.96, 9.32], [-0.01, 2.31, 9.12], [0.83, 3.96, 9.66], [-8.2, 6.63, 9.65], [-5.62, 7.42, 10.94], [3.25, 4.76, 11.11], [-8.84, 5.49, 12.22], [1.63, 2.87, 12.25], [-0.01, 1.85, 12.79], [2.44, 4.52, 12.83], [-6.5, 6.17, 13.38], [-5.73, 8.9, 13.39], [1.66, 4.28, 14.57], [0.77, 1.62, 14.66], [-6.43, 7.69, 15.83], [4.07, 5.07, 15.85], [2.43, 4.05, 16.41], [0.0, 1.38, 16.41], [0.8, 3.04, 16.96], [-8.17, 5.77, 16.98], [-5.63, 6.49, 18.15], [3.2, 3.83, 18.24], [0.87, 4.55, 19.42], [1.64, 1.94, 19.43], [0.0, 0.92, 19.99], [2.43, 3.59, 19.99], [3.23, 5.25, 20.55], [-5.73, 7.98, 20.56], [1.66, 3.36, 21.74], [-8.96, 6.04, 21.83], [-6.43, 6.77, 23.0], [-5.66, 9.5, 23.02], [2.43, 3.14, 23.52], [0.01, 0.46, 23.56], [0.83, 2.1, 24.15], [1.51, 4.8, 24.22], [-5.49, 5.57, 25.38], [-6.48, 8.19, 25.36], [0.87, 3.28, 26.6], [-7.91, 6.16, 26.65], [-4.72, 10.48, 26.99], [-7.17, 7.88, 27.1], [3.26, 4.24, 27.62], [-5.52, 7.09, 27.67], [1.95, 2.3, 28.98], [-4.17, 2.52, 7.42], [-1.56, 3.33, 8.57], [-0.88, 0.67, 8.56], [-2.36, 4.96, 9.32], [-0.01, 7.66, 9.12], [-4.03, 3.96, 9.66], [1.53, 6.63, 9.65], [-0.75, 2.07, 10.94], [-1.61, 4.76, 11.11], [0.89, 5.49, 12.22], [-3.23, 2.87, 12.25], [-0.01, 7.19, 12.79], [-2.43, 4.52, 12.83], [3.23, 6.17, 13.38], [-0.87, 3.56, 13.39], [-3.2, 4.28, 14.57], [0.77, 6.96, 14.66], [-1.56, 2.34, 15.83], [-0.8, 5.07, 15.85], [-2.43, 4.05, 16.41], [0.0, 6.73, 16.41], [-4.07, 3.04, 16.96], [1.56, 5.77, 16.98], [-0.77, 1.15, 18.15], [-1.66, 3.83, 18.24], [-4.0, 4.55, 19.42], [-3.23, 1.94, 19.43], [-0.0, 6.27, 19.99], [-2.43, 3.59, 19.99], [-1.64, 5.25, 20.55], [-0.87, 2.63, 20.56], [-3.2, 3.36, 21.74], [0.77, 6.04, 21.83], [-1.56, 1.42, 23.0], [-0.8, 4.15, 23.02], [-2.43, 3.12, 23.55], [-0.01, 5.81, 23.55], [0.8, 7.47, 24.14], [-3.3, 4.82, 24.2], [4.12, 5.51, 25.33], [-1.64, 2.78, 25.48], [-3.85, 3.54, 26.74], [1.65, 6.19, 26.57], [0.06, 5.0, 26.79], [-2.34, 2.44, 27.23], [-1.45, 4.02, 27.81], [-0.81, 1.38, 27.84], [-3.05, 2.31, 29.13], [-1.14, 2.84, 55.84], [-1.46, 7.14, 56.58], [-5.78, 3.84, 55.18], [-3.08, 3.92, 54.73], [-1.66, 6.09, 54.24], [0.75, 5.5, 53.39], [-2.8, 2.3, 52.71], [-2.79, 7.08, 52.1], [-6.43, 3.92, 51.3], [-3.96, 3.36, 50.64], [-2.71, 5.57, 49.95], [-0.27, 4.98, 49.19], [0.97, 7.17, 48.55], [-3.9, 6.6, 47.84], [-2.67, 8.76, 47.12], [-5.08, 2.88, 46.5], [-3.84, 5.06, 45.71], [-1.37, 4.5, 45.05], [-0.12, 6.71, 44.36], [-4.97, 6.12, 43.6], [-1.31, 2.96, 42.96], [-1.31, 7.74, 42.25], [-4.94, 4.56, 41.53], [-2.49, 4.02, 40.91], [-1.25, 6.2, 40.12], [1.23, 5.64, 39.46], [-2.39, 2.5, 38.77], [-2.38, 7.26, 38.01], [-6.01, 4.1, 37.37], [-3.58, 3.54, 36.66], [-2.35, 5.69, 35.94], [0.1, 5.16, 35.32], [-3.64, 2.03, 34.49], [-3.35, 6.62, 33.76], [-2.59, 9.09, 33.02], [-4.93, 2.83, 32.42], [-3.41, 4.81, 31.74], [-1.0, 4.13, 31.08], [0.24, 6.64, 30.32], [-4.07, 6.57, 30.05], [-3.57, 8.19, 55.84], [0.97, 1.79, 56.58], [1.52, 3.84, 55.18], [-5.51, 9.27, 54.73], [-8.95, 6.09, 54.24], [-6.54, 5.5, 53.39], [-5.23, 7.65, 52.71], [-0.36, 1.73, 52.1], [0.86, 3.92, 51.3], [-6.39, 8.71, 50.64], [-0.28, 0.23, 49.95], [-7.56, 4.98, 49.19], [-6.33, 7.17, 48.55], [-1.47, 1.26, 47.84], [-0.24, 3.42, 47.12], [2.22, 2.88, 46.5], [3.45, 5.06, 45.71], [-3.8, 9.85, 45.05], [-7.41, 6.71, 44.36], [2.32, 6.12, 43.6], [-3.74, 8.3, 42.96], [1.12, 2.4, 42.25], [2.35, 4.56, 41.53], [-4.92, 9.36, 40.91], [-8.55, 6.2, 40.12], [-6.07, 5.64, 39.46], [-4.82, 7.85, 38.77], [0.05, 1.92, 38.01], [1.28, 4.1, 37.37], [-6.02, 8.88, 36.66], [0.08, 0.35, 35.94], [-7.19, 5.16, 35.32], [-5.62, 7.16, 34.77], [-1.09, 1.64, 34.09], [0.53, 3.65, 33.25], [2.88, 3.62, 32.15], [-0.46, 1.48, 31.53], [-8.31, 5.13, 31.02], [-6.52, 6.82, 30.48], [2.6, 5.28, 30.45]], "relaxed_positions_A": [[-4.17, 7.86, 7.42], [-1.56, 8.68, 8.57], [-0.88, 6.02, 8.56], [-7.23, 4.96, 9.32], [-4.88, 7.66, 9.12], [-4.03, 9.31, 9.66], [-3.33, 6.63, 9.65], [-0.75, 7.42, 10.94], [-6.48, 4.76, 11.11], [-3.97, 5.49, 12.22], [-3.23, 8.21, 12.25], [-4.88, 7.19, 12.79], [-7.29, 4.52, 12.83], [-1.64, 6.17, 13.38], [-5.73, 3.56, 13.39], [-3.2, 9.63, 14.57], [-4.1, 6.96, 14.66], [-1.56, 7.69, 15.83], [-5.66, 5.07, 15.85], [-7.3, 4.05, 16.41], [-4.86, 6.73, 16.41], [-4.07, 8.39, 16.96], [-3.3, 5.77, 16.98], [-0.77, 6.49, 18.15], [-6.53, 3.83, 18.24], [-4.0, 9.9, 19.42], [-3.23, 7.28, 19.43], [-4.86, 6.27, 19.99], [-2.43, 8.94, 19.99], [-6.5, 5.25, 20.55], [-0.87, 7.98, 20.56], [-3.2, 8.7, 21.74], [-4.1, 6.04, 21.83], [-1.56, 6.77, 23.0], [-5.66, 4.15, 23.02], [-2.4, 8.48, 23.65], [-4.85, 5.81, 23.58], [-4.04, 7.45, 24.15], [-8.19, 4.85, 24.16], [-0.87, 5.63, 25.27], [-1.91, 8.52, 25.55], [-3.93, 9.2, 27.92], [-2.79, 6.32, 26.94], [-4.52, 5.48, 27.17], [-1.79, 7.97, 27.43], [-5.85, 4.34, 28.03], [0.55, 5.27, 28.67], [-1.31, 7.29, 29.29], [0.7, 2.52, 7.42], [-6.42, 8.68, 8.57], [-5.75, 6.02, 8.56], [2.5, 4.96, 9.32], [-0.01, 2.31, 9.12], [0.83, 3.96, 9.66], [-8.2, 6.63, 9.65], [-5.62, 7.42, 10.94], [3.25, 4.76, 11.11], [-8.84, 5.49, 12.22], [1.63, 2.87, 12.25], [-0.01, 1.85, 12.79], [2.44, 4.52, 12.83], [-6.5, 6.17, 13.38], [-5.73, 8.9, 13.39], [1.66, 4.28, 14.57], [0.77, 1.62, 14.66], [-6.43, 7.69, 15.83], [4.07, 5.07, 15.85], [2.43, 4.05, 16.41], [0.0, 1.38, 16.41], [0.8, 3.04, 16.96], [-8.17, 5.77, 16.98], [-5.63, 6.49, 18.15], [3.2, 3.83, 18.24], [0.87, 4.55, 19.42], [1.64, 1.94, 19.43], [0.0, 0.92, 19.99], [2.43, 3.59, 19.99], [3.23, 5.25, 20.55], [-5.73, 7.98, 20.56], [1.66, 3.36, 21.74], [-8.96, 6.04, 21.83], [-6.43, 6.77, 23.0], [-5.66, 9.5, 23.02], [2.43, 3.13, 23.55], [-0.0, 0.46, 23.57], [0.8, 2.11, 24.12], [1.53, 4.83, 24.16], [-5.49, 5.61, 25.39], [-6.56, 8.18, 25.37], [0.77, 3.39, 26.49], [-8.04, 6.2, 26.67], [-4.85, 10.53, 27.09], [-7.31, 7.93, 27.11], [3.1, 4.31, 27.57], [-5.72, 7.06, 27.76], [1.83, 2.36, 28.97], [-4.17, 2.52, 7.42], [-1.56, 3.33, 8.57], [-0.88, 0.67, 8.56], [-2.36, 4.96, 9.32], [-0.01, 7.66, 9.12], [-4.03, 3.96, 9.66], [1.53, 6.63, 9.65], [-0.75, 2.07, 10.94], [-1.61, 4.76, 11.11], [0.89, 5.49, 12.22], [-3.23, 2.87, 12.25], [-0.01, 7.19, 12.79], [-2.43, 4.52, 12.83], [3.23, 6.17, 13.38], [-0.87, 3.56, 13.39], [-3.2, 4.28, 14.57], [0.77, 6.96, 14.66], [-1.56, 2.34, 15.83], [-0.8, 5.07, 15.85], [-2.43, 4.05, 16.41], [0.0, 6.73, 16.41], [-4.07, 3.04, 16.96], [1.56, 5.77, 16.98], [-0.77, 1.15, 18.15], [-1.66, 3.83, 18.24], [-4.0, 4.55, 19.42], [-3.23, 1.94, 19.43], [0.0, 6.27, 19.99], [-2.43, 3.59, 19.99], [-1.64, 5.25, 20.55], [-0.87, 2.63, 20.56], [-3.2, 3.36, 21.74], [0.77, 6.04, 21.83], [-1.56, 1.42, 23.0], [-0.8, 4.15, 23.02], [-2.43, 3.12, 23.59], [-0.01, 5.81, 23.55], [0.77, 7.48, 24.1], [-3.28, 4.84, 24.14], [4.11, 5.54, 25.31], [-1.65, 2.83, 25.44], [-3.87, 3.65, 26.59], [1.5, 6.35, 26.5], [-0.05, 5.11, 26.9], [-2.44, 2.54, 27.2], [-1.55, 4.11, 27.83], [-0.94, 1.44, 27.86], [-3.24, 2.39, 29.03], [-1.08, 2.9, 55.78], [-1.4, 7.2, 56.52], [-5.72, 3.9, 55.12], [-3.02, 3.98, 54.67], [-1.6, 6.15, 54.19], [0.81, 5.56, 53.33], [-2.74, 2.36, 52.65], [-2.73, 7.13, 52.04], [-6.38, 3.98, 51.25], [-3.9, 3.42, 50.58], [-2.65, 5.63, 49.89], [-0.21, 5.04, 49.13], [1.02, 7.22, 48.5], [-3.84, 6.66, 47.79], [-2.61, 8.82, 47.06], [-5.02, 2.94, 46.44], [-3.79, 5.12, 45.66], [-1.31, 4.56, 44.99], [-0.06, 6.77, 44.3], [-4.92, 6.18, 43.54], [-1.25, 3.02, 42.91], [-1.25, 7.8, 42.2], [-4.88, 4.61, 41.47], [-2.43, 4.08, 40.85], [-1.2, 6.26, 40.07], [1.28, 5.7, 39.4], [-2.34, 2.56, 38.71], [-2.33, 7.32, 37.95], [-5.96, 4.15, 37.32], [-3.53, 3.59, 36.61], [-2.29, 5.75, 35.88], [0.16, 5.21, 35.26], [-3.67, 2.14, 34.4], [-3.35, 6.63, 33.67], [-2.53, 9.1, 33.03], [-4.92, 2.84, 32.26], [-3.37, 4.81, 31.65], [-0.93, 4.11, 31.13], [0.33, 6.47, 30.32], [-3.99, 6.55, 29.88], [-3.51, 8.25, 55.78], [1.03, 1.85, 56.52], [1.58, 3.9, 55.12], [-5.45, 9.32, 54.67], [-8.9, 6.15, 54.19], [-6.49, 5.56, 53.33], [-5.17, 7.71, 52.65], [-0.3, 1.79, 52.04], [0.92, 3.98, 51.25], [-6.33, 8.77, 50.58], [-0.22, 0.28, 49.89], [-7.51, 5.04, 49.13], [-6.27, 7.22, 48.5], [-1.41, 1.32, 47.79], [-0.18, 3.48, 47.06], [2.28, 2.94, 46.44], [3.51, 5.12, 45.66], [-3.74, 9.91, 44.99], [-7.36, 6.77, 44.3], [2.38, 6.18, 43.54], [-3.68, 8.36, 42.91], [1.18, 2.46, 42.2], [2.41, 4.61, 41.47], [-4.86, 9.42, 40.85], [-8.49, 6.26, 40.07], [-6.01, 5.7, 39.4], [-4.77, 7.91, 38.71], [0.11, 1.97, 37.95], [1.34, 4.15, 37.32], [-5.96, 8.94, 36.61], [0.14, 0.41, 35.88], [-7.14, 5.21, 35.26], [-5.62, 7.28, 34.65], [-1.08, 1.67, 34.05], [0.69, 3.61, 33.29], [3.03, 3.56, 32.18], [-0.32, 1.47, 31.56], [-8.19, 5.13, 30.96], [-6.43, 6.87, 30.39], [2.78, 5.22, 30.48]], "largest_force_eV_per_A": 0.041}, "notes_on_the_results": {"warnings": ["ZnPdF₆'s bare levels, and so the dipole, are those of its partly filled plane, and may be far from a real surface's. So may the line-up, where the crystals hardly bond.", "The joined cell has rearranged, moving an atom of F in ZnPdF₆ by 2.5 Å and an atom of In in AgInSe₂ by 1.6 Å, and another search could end elsewhere.", "The crystals have begun to react or mix, and the values include that. These atoms have lost at least half of their shortest bonds to their own crystal, and are bonded to the other: 1 F of ZnPdF₆ (from Pd to In)."]}, "run_times": ["structure search with the learned potential PET-MAD and D3 (224 atoms): 691 s on 16 vCPUs (AMD EPYC).", "r²SCAN+rVV10 potentials and edges of a bulk crystal in our DFT code, 2 runs (8 atoms): 7 to 8 s each on 16 vCPUs (AMD EPYC).", "HSE06 band edges of a bulk crystal in our DFT code, 2 runs (8 atoms): 14 to 15 s each on 16 vCPUs (AMD EPYC).", "r²SCAN+rVV10 relaxation of a slab in our DFT code, 5 runs (80 to 224 atoms): 79 to 2,006 s each on 16 vCPUs (Intel Xeon).", "r²SCAN+rVV10 single point of a slab in our DFT code, 5 runs (80 to 224 atoms): 77 to 715 s each on 16 vCPUs (Intel Xeon)."]}